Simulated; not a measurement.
{"formula": "La8P3Se5", "space_group": "R-3m", "property": "plasma frequency and Fermi velocity", "method": {"name": "r²SCAN+rVV10", "program": "The DFT code and BoltzTraP2 26.3.1", "known_error": "In our tests on 28 metals, its plasma frequencies missed the measured ones by 13% in the median and were mostly too high, most of all in the magnets Fe and FeSn, at 1.7 and 2.6 times the measured."}, "notes": ["BoltzTraP2 interpolated the bands from 8672 irreducible k-points. The sums over the Fermi surface are at 300 K, without spin–orbit coupling. The plasma frequency is Drude's, unscreened. All electrons are taken to have one mean free path λ, which isn't calculated. Correlations that make electrons heavier are left out."], "structure": {"cell": {"a": 8.543, "c": 21.23}, "sites": [["La", "6c", 0, 0, 0.2442], ["La", "18h", 0.1626, 0.8374, 0.0879], ["P", "9d", 0.5, 0, 0.5], ["Se", "3a", 0, 0, 0], ["Se", "3b", 0, 0, 0.5], ["Se", "9e", 0.5, 0, 0]], "relaxed_in": "r²SCAN+rVV10", "starting_structure": "a guess, made by putting other elements into another crystal's structure, and relaxing or resizing it with learned potentials"}, "values": {"plasma_frequency_eV": 3.38, "rms_fermi_velocity_1e5_m_per_s": 5.45, "resistivity_times_mean_free_path_1e-16_ohm_m2": 25.0, "lowest_plasma_frequency_eV": 3.09, "highest_plasma_frequency_eV": 3.51, "resistivity_times_mean_free_path_along_best_axis_1e-16_ohm_m2": 23.4, "resistivity_times_mean_free_path_along_worst_axis_1e-16_ohm_m2": 29.0}, "ground_state": {"method": "r²SCAN+rVV10", "program": "dft", "energy_above_hull_meV_per_atom": 1, "magnetic_order": "none"}, "notes_on_the_results": {"notes": ["The plasma frequency is 3.51 eV in the ab plane and 3.09 along c, with a root mean square of 3.38. On their own k-mesh, these sums have 0.41 states per eV and atom at the Fermi level.", "The resistivity times λ is 23.4 × 10⁻¹⁶ Ω m² in the ab plane and 29.0 along c, with a harmonic mean of 25.0."]}, "run_times": {"this_property": ["r²SCAN+rVV10 single point with band energies, 21 runs (16 atoms, 5×5×5 k-mesh): from 16 s (bands at 32 k-points) to 2.7 min (bands at 1,239 k-points) on 16 vCPUs, summing to 30 min.", "BoltzTraP2, band interpolation and Boltzmann transport, 6 runs (16 atoms, 6 bands): from 3 s (65 irreducible k-points) to 73 s (3,009 irreducible k-points) on 4 vCPUs (AMD EPYC), summing to 94 s.", "BoltzTraP2, band interpolation and Boltzmann transport (16 atoms, 6 bands, 8,672 irreducible k-points): 5.6 min on 32 vCPUs (AMD EPYC).", "Together these used 11 vCPU-hours."]}}